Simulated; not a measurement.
{"material": "Pm-3n V₃Sn(100) on Pnma Sb₂S₃(100)", "family": "metals on semiconductors and insulators", "design": {"substrate": "Sb2S3", "film": "V3Sn", "fit": 1}, "method": "One abrupt interface between two stoichiometric slabs in vacuum, at 0 K, with the film strained to the substrate. Indices are on the axes of each space group's standard setting. Each crystal was relaxed beforehand in r²SCAN+rVV10 in VASP. The learned potential PET-MAD ranked its faces and endings, and with D3 chose the arrangement, and but for magnetic metals and some other magnets set the film's thinning and inner displacements and each slab's far face, which DFT holds as they are. r²SCAN+rVV10 in our DFT code (PAW, 480 eV, dipole correction) relaxed up to 6 Å on each side of the interface, and the same atoms of each slab alone, for up to three pairs of endings. The values are those of the pair with the highest work of separation less the cost of its two cuts, which is the potential's less what the bare slabs gain in DFT. Band edges are those of the unstrained bulk crystals in HSE06, plus any spin–orbit shift from r²SCAN in VASP, lined up by the atoms' potentials in each slab's middle, and followed to the interface along any field there.", "check_against_measurements": {"summary": "The barriers were compared with published measurements on 249 pairs, whatever face was measured and with a pair's two barriers related by its measured gap, and were 0.45 eV off for electrons and 0.53 for holes (root mean square), with the largest misses on wide gaps. Their differences between two substrates under one metal beat predicting none, though for electrons only narrowly without the gaps of over 5 eV, but those between two metals on one substrate didn't: they were 0.44 eV off against 0.38, though 70% of those measured at 0.2 eV or more had the right sign. The works were compared with those of 62 pairs, mostly from liquid drops on ceramics or glass and then raised by 28% (the median by which the solid metals' calculated surface energies exceed their liquids' measured surface tensions), and were 0.76 J/m² too high on average, most of all on nitrides, SiC and diamond, and their differences were worse than predicting none (1.04 against 0.54 J/m²). The dipole is unchecked. Where two metals' barriers were calculated to differ by 0.65 eV or more, the measured difference was typically a third of that, so a ranking of metals is the calculation's, and may not hold in real contacts. The 25 electron barriers that were calculated at 0.6 eV or less, with 1.5 eV or more for holes, were 0.5 eV too low on average. About a fifth of the library was added after this comparison: most of its magnets, ordered alloys and semimetals, every crystal of over 24 atoms, and those with Pr, Nd or a noble gas. Eleven electron barriers with those metals, seven of them Cr's, were then 0.77 eV off, or 0.43 without Cr on BN, which was 2.2 eV too low. Three more were stopped unfinished.", "properties": {"electron barrier": {"bar": "missed, with an error in a change of substrate of 0.63 eV, against a bar of 0.40 and 1.31 for predicting no change", "least_change_taken_as_resolved": "0.65 eV"}, "hole barrier": {"bar": "missed, with an error in a change of substrate of 0.80 eV, against a bar of 0.40 and 1.71 for predicting no change", "least_change_taken_as_resolved": "0.8 eV"}}, "failed": {"a barrier's change between two metals on one substrate": "an error of 0.44 eV, against a bar of 0.40 and 0.38 for predicting no change", "work of separation": "an error in a change of 1.04 J/m², against a bar of 0.45 and 0.54 for predicting no change"}}, "known_limit": "Against measurements of liquid metals on crystals with a gap, this method's works of separation did worse than predicting no change. They are those of ideal, clean faces, and can be many times the measured ones, above all on diamond, SiC and nitrides.", "warnings": ["Nothing tests how far the two crystals would react in time, or whether this interface could be grown. Other faces, endings or oxygen contents can give very different values."], "caution": "Some of these results are doubtful; see the notes after them.", "substrate": {"formula": "Sb2S3", "space_group": "Pnma", "lattice_lengths_A": [11.443, 3.839, 11.22], "face": "(100)", "cells_in_the_ending": 1, "outer_planes_before_relaxing": "S, SbS at 0.8 Å, SbS at 1.9 Å, SbS at 2.8 Å", "on_the_relaxed_bare_face": "each element's outermost atom lies at a depth of 0.0 Å for S and 0.7 Å for Sb", "hse06_gap_eV": 1.78, "r2scan_rvv10_gap_without_spin_orbit_coupling_eV": 1.47, "spin_orbit_coupling_included": true, "bare_ionisation_energy_eV": 5.78, "bare_electron_affinity_eV": 4.0}, "film": {"formula": "V3Sn", "space_group": "Pm-3n", "lattice_lengths_A": [4.928, 4.928, 4.928], "face": "(100)", "cells_in_the_ending": 1, "outer_planes_before_relaxing": "V, V₂Sn at 1.2 Å, V at 2.5 Å", "on_the_relaxed_bare_face": "each element's outermost atom lies at a depth of 0.0 Å for V and 0.8 Å for Sn", "note": "The lattice lengths are the unstrained crystal's, and the bare levels the strained film's.", "bare_work_function_eV": 3.72}, "fit": "5 cells of V₃Sn(100) on 3 of Sb₂S₃(100), with [02-1] along [001], in 129.2 Å² and 220 atoms; the film is strained by +4.5% and +1.8% in the plane and −2.4% along its normal", "values": {"electron_barrier_eV": 0.71, "hole_barrier_eV": 1.08, "work_of_separation_J_per_m2": 2.6, "shortest_distance_across_A": 2.25, "interface_dipole_eV": -0.98}, "standard_errors": {}, "definitions": {"electron_barrier_eV": "The substrate's conduction edge less the Fermi level.", "hole_barrier_eV": "The Fermi level less the substrate's valence edge.", "work_of_separation_J_per_m2": "The energy to part the interface into two relaxed slabs, with the film still strained.", "shortest_distance_across_A": "The shortest distance between an atom of the substrate and one of the film.", "interface_dipole_eV": "How far joining raises the film's levels against the substrate's, from where a common vacuum level puts them."}, "search": ["the learned potential PET-MAD, with D3's dispersion, relaxed 32 placings of 2 pairs of endings, and has a work of separation of 2.60 J/m² for this one", "Sb₂S₃ ends, before relaxing and in one cell of its face, in S, SbS at 0.8 Å, SbS at 1.9 Å, SbS at 2.8 Å", "V₃Sn ends, before relaxing and in one cell of its face, in V, V₂Sn at 1.2 Å, V at 2.5 Å"], "other_endings": ["in the same DFT with V₃Sn ending in V₂Sn, V at 1.2 Å, V₂Sn at 2.5 Å, which ranks 0.72 J/m² behind: electron barrier 1.09 eV, hole barrier 0.70 eV, dipole −0.62 eV and work of separation 1.90 J/m², with a bare work function of 4.47 eV for V₃Sn and V–S nearest across (its joined cell's furthest atom, of S, moved 3.71 Å; less sure, for a rearranged joined cell and the start of a reaction or of mixing)"], "bonding": "shortest distance across 2.25 Å (V–S, the film's atom first); contacts within 1.17 times their covalent radii and 0.7 Å of both atoms' shortest: V–S 17.0 per nm² at 2.25–2.83 Å, V–Sb 7.7 per nm² at 2.56–2.88 Å, Sn–S 0.8 per nm² at 2.80 Å, Sn–Sb 2.3 per nm² at 2.82–3.04 Å", "structure": {"cell_A": [[0.0, 11.22, 0.0], [-11.517, 0.0, 0.0], [0.0, 0.0, 48.0]], "symbols": "S Sb S S Sb Sb S S Sb S S Sb S S Sb Sb S S Sb S S Sb S S Sb Sb S S Sb S S Sb S S Sb Sb S S Sb S S Sb S S Sb Sb S S Sb S S Sb S S Sb Sb S S Sb S S Sb S S Sb Sb S S Sb S S Sb S S Sb Sb S S Sb S S Sb S S Sb Sb S S Sb S S Sb S S Sb Sb S S Sb S S Sb S S Sb Sb S S Sb S S Sb S S Sb Sb S S Sb S V V Sn V V V Sn V V V Sn V V V Sn V V V Sn V V V Sn V V V Sn V V V Sn V V V Sn V V V Sn V V V Sn V V V Sn V V V Sn V V V Sn V V V Sn V V V Sn V V V Sn V V V Sn V V V Sn V V V Sn V V V Sn V V V Sn V V V Sn V V V Sn V V V Sn V", "substrate_atoms": 120, "positions_from_the_learned_potential_A": [[-6.73, 2.08, 7.01], [-4.81, 0.43, 7.7], [-4.81, 4.95, 7.75], [-6.72, 9.77, 8.82], [-6.73, 3.83, 8.94], [-4.8, 7.6, 9.68], [-4.8, 1.31, 9.97], [-6.72, 6.25, 10.72], [-6.73, 10.8, 11.06], [-4.8, 9.02, 11.74], [-6.72, 3.47, 12.74], [-4.8, 5.22, 13.39], [-4.8, 0.68, 13.66], [-6.72, 6.98, 14.51], [-6.72, 1.95, 14.76], [-4.8, 9.27, 15.41], [-4.8, 4.24, 15.66], [-6.72, 10.54, 16.5], [-6.72, 6.0, 16.78], [-4.8, 7.75, 17.43], [-6.72, 2.14, 18.46], [-4.8, 0.39, 19.11], [-4.8, 4.93, 19.38], [-6.72, 9.85, 20.23], [-6.72, 3.66, 20.48], [-4.8, 7.56, 21.13], [-4.8, 1.37, 21.38], [-6.72, 6.29, 22.23], [-6.72, 10.83, 22.5], [-4.8, 9.08, 23.15], [-6.88, 3.29, 24.0], [-4.72, 5.48, 24.83], [-4.67, 0.73, 25.4], [-6.8, 6.73, 26.05], [-6.57, 2.21, 26.15], [-6.62, 9.12, 25.98], [-4.94, 4.03, 26.9], [-8.25, 0.47, 29.1], [-6.27, 3.78, 29.59], [-5.26, 9.14, 28.06], [-2.89, 2.08, 7.01], [-0.97, 0.43, 7.7], [-0.97, 4.95, 7.75], [-2.88, 9.77, 8.82], [-2.89, 3.83, 8.94], [-0.96, 7.6, 9.68], [-0.96, 1.31, 9.97], [-2.88, 6.25, 10.72], [-2.89, 10.8, 11.06], [-0.97, 9.02, 11.74], [-2.88, 3.47, 12.74], [-0.96, 5.22, 13.39], [-0.96, 0.68, 13.66], [-2.88, 6.98, 14.51], [-2.88, 1.95, 14.76], [-0.96, 9.27, 15.41], [-0.96, 4.24, 15.66], [-2.88, 10.54, 16.5], [-2.88, 6.0, 16.78], [-0.96, 7.75, 17.43], [-2.88, 2.14, 18.46], [-0.96, 0.39, 19.11], [-0.96, 4.93, 19.38], [-2.88, 9.85, 20.23], [-2.88, 3.66, 20.48], [-0.96, 7.56, 21.13], [-0.96, 1.37, 21.38], [-2.88, 6.29, 22.23], [-2.88, 10.83, 22.5], [-0.96, 9.08, 23.15], [-2.72, 3.55, 24.3], [-1.22, 5.66, 24.95], [-1.07, 0.46, 25.55], [-3.09, 6.91, 26.01], [-2.92, 2.18, 26.36], [-0.66, 10.35, 27.78], [-0.79, 4.51, 27.2], [-3.23, 0.27, 29.27], [-5.18, 6.57, 28.73], [-1.13, 6.93, 29.45], [-10.57, 2.08, 7.01], [-8.65, 0.43, 7.7], [-8.65, 4.95, 7.75], [-10.56, 9.77, 8.82], [-10.56, 3.83, 8.94], [-8.64, 7.6, 9.68], [-8.64, 1.31, 9.97], [-10.56, 6.25, 10.72], [-10.57, 10.8, 11.06], [-8.64, 9.02, 11.74], [-10.56, 3.47, 12.74], [-8.64, 5.22, 13.39], [-8.64, 0.68, 13.66], [-10.56, 6.98, 14.51], [-10.56, 1.95, 14.76], [-8.64, 9.27, 15.41], [-8.64, 4.24, 15.66], [-10.56, 10.54, 16.5], [-10.56, 6.0, 16.78], [-8.64, 7.75, 17.43], [-10.56, 2.14, 18.46], [-8.64, 0.39, 19.11], [-8.64, 4.93, 19.38], [-10.56, 9.85, 20.23], [-10.56, 3.66, 20.48], [-8.64, 7.56, 21.13], [-8.64, 1.37, 21.38], [-10.56, 6.29, 22.23], [-10.56, 10.83, 22.5], [-8.64, 9.08, 23.15], [-10.65, 3.42, 24.01], [-8.76, 5.02, 24.52], [-8.9, 0.58, 25.25], [-10.45, 7.18, 25.74], [-10.66, 2.2, 26.14], [-9.21, 10.18, 27.13], [-8.72, 4.09, 27.1], [-10.88, 2.28, 29.31], [-10.34, 5.94, 27.75], [-8.43, 8.53, 29.33], [-2.47, 9.94, 40.55], [-1.66, 8.19, 40.56], [-11.28, 10.19, 40.99], [-0.92, 1.21, 39.53], [-0.91, 9.65, 38.37], [-10.14, 10.72, 38.37], [-3.22, 0.09, 38.34], [-0.92, 1.2, 37.24], [-2.59, 10.14, 35.96], [-1.54, 7.99, 35.96], [-11.28, 10.18, 35.96], [-0.9, 1.21, 34.75], [-0.93, 9.66, 33.53], [-10.06, 10.73, 33.53], [-3.23, 0.09, 33.63], [-0.91, 1.11, 32.35], [-2.52, 10.31, 31.25], [-1.47, 8.03, 31.42], [-11.2, 10.11, 31.01], [-1.11, 0.95, 29.91], [-9.38, 0.96, 40.55], [-8.57, 10.43, 40.56], [-6.68, 1.21, 40.99], [-7.83, 3.46, 39.53], [-7.82, 0.68, 38.37], [-5.53, 1.75, 38.37], [-10.13, 2.33, 38.34], [-7.83, 3.45, 37.24], [-9.5, 1.16, 35.96], [-8.45, 10.23, 35.96], [-6.67, 1.21, 35.96], [-7.84, 3.44, 34.71], [-7.84, 0.67, 33.53], [-5.42, 1.82, 33.64], [-10.11, 2.28, 33.58], [-7.86, 3.42, 32.23], [-9.54, 1.18, 31.1], [-8.27, 10.2, 31.05], [-6.51, 1.31, 31.21], [-8.72, 2.82, 29.63], [-0.17, 5.45, 40.55], [-10.87, 3.7, 40.56], [-8.98, 5.7, 40.99], [-10.14, 7.95, 39.53], [-10.12, 5.16, 38.37], [-7.83, 6.23, 38.37], [-0.92, 6.82, 38.34], [-10.13, 7.94, 37.24], [-0.29, 5.65, 35.96], [-10.75, 3.5, 35.96], [-8.97, 5.69, 35.96], [-10.06, 7.97, 34.76], [-10.11, 5.1, 33.52], [-7.77, 6.3, 33.55], [-0.85, 6.82, 33.67], [-10.11, 7.88, 32.35], [-0.22, 5.73, 31.33], [-10.65, 3.48, 31.26], [-8.86, 5.63, 31.04], [-10.45, 7.59, 30.02], [-7.08, 7.69, 40.55], [-6.27, 5.94, 40.56], [-4.37, 7.94, 40.99], [-5.53, 10.19, 39.53], [-5.52, 7.41, 38.37], [-3.23, 8.48, 38.37], [-7.83, 9.06, 38.34], [-5.53, 10.18, 37.24], [-7.2, 7.89, 35.96], [-6.15, 5.74, 35.96], [-4.37, 7.94, 35.96], [-5.53, 10.19, 34.76], [-5.54, 7.43, 33.5], [-3.12, 8.54, 33.61], [-7.81, 9.09, 33.54], [-5.54, 10.23, 32.28], [-7.14, 7.95, 31.15], [-5.91, 5.89, 31.3], [-4.26, 8.16, 31.11], [-5.21, 10.48, 29.93], [-4.78, 3.2, 40.55], [-3.96, 1.45, 40.56], [-2.07, 3.45, 40.99], [-3.23, 5.7, 39.53], [-3.21, 2.92, 38.37], [-0.92, 3.99, 38.37], [-5.53, 4.57, 38.34], [-3.22, 5.69, 37.24], [-4.9, 3.4, 35.96], [-3.84, 1.25, 35.96], [-2.06, 3.45, 35.96], [-3.2, 5.71, 34.75], [-3.21, 2.9, 33.56], [-0.8, 4.01, 33.59], [-5.57, 4.61, 33.64], [-3.18, 5.78, 32.35], [-4.57, 3.51, 31.5], [-3.69, 1.29, 31.29], [-1.9, 3.45, 31.06], [-3.01, 5.85, 30.29]], "relaxed_positions_A": [[-6.73, 2.08, 7.01], [-4.81, 0.43, 7.7], [-4.81, 4.95, 7.75], [-6.72, 9.77, 8.82], [-6.73, 3.83, 8.94], [-4.8, 7.6, 9.68], [-4.8, 1.31, 9.97], [-6.72, 6.25, 10.72], [-6.73, 10.8, 11.06], [-4.8, 9.02, 11.74], [-6.72, 3.47, 12.74], [-4.8, 5.22, 13.39], [-4.8, 0.68, 13.66], [-6.72, 6.98, 14.51], [-6.72, 1.95, 14.76], [-4.8, 9.27, 15.41], [-4.8, 4.24, 15.66], [-6.72, 10.54, 16.5], [-6.72, 6.0, 16.78], [-4.8, 7.75, 17.43], [-6.72, 2.14, 18.46], [-4.8, 0.39, 19.11], [-4.8, 4.93, 19.38], [-6.72, 9.85, 20.23], [-6.72, 3.66, 20.48], [-4.8, 7.56, 21.13], [-4.8, 1.37, 21.38], [-6.72, 6.29, 22.23], [-6.72, 10.83, 22.5], [-4.8, 9.08, 23.15], [-6.8, 3.29, 24.16], [-4.68, 5.56, 24.96], [-4.62, 0.7, 25.41], [-6.77, 6.79, 26.25], [-6.37, 2.25, 26.31], [-6.68, 9.2, 26.04], [-4.77, 4.11, 27.03], [-7.87, 0.31, 29.22], [-6.13, 3.83, 29.6], [-5.2, 9.3, 28.08], [-2.89, 2.08, 7.01], [-0.97, 0.43, 7.7], [-0.97, 4.95, 7.75], [-2.88, 9.77, 8.82], [-2.89, 3.83, 8.94], [-0.96, 7.6, 9.68], [-0.96, 1.31, 9.97], [-2.88, 6.25, 10.72], [-2.89, 10.8, 11.06], [-0.97, 9.02, 11.74], [-2.88, 3.47, 12.74], [-0.96, 5.22, 13.39], [-0.96, 0.68, 13.66], [-2.88, 6.98, 14.51], [-2.88, 1.95, 14.76], [-0.96, 9.27, 15.41], [-0.96, 4.24, 15.66], [-2.88, 10.54, 16.5], [-2.88, 6.0, 16.78], [-0.96, 7.75, 17.43], [-2.88, 2.14, 18.46], [-0.96, 0.39, 19.11], [-0.96, 4.93, 19.38], [-2.88, 9.85, 20.23], [-2.88, 3.66, 20.48], [-0.96, 7.56, 21.13], [-0.96, 1.37, 21.38], [-2.88, 6.29, 22.23], [-2.88, 10.83, 22.5], [-0.96, 9.08, 23.15], [-2.79, 3.62, 24.24], [-1.19, 5.65, 24.85], [-0.98, 0.58, 25.18], [-2.96, 7.01, 25.96], [-2.72, 2.09, 26.19], [-1.0, 9.63, 28.92], [-0.81, 4.42, 27.02], [-3.43, 0.42, 29.35], [-5.65, 6.89, 28.95], [-1.49, 6.48, 29.44], [-10.57, 2.08, 7.01], [-8.65, 0.43, 7.7], [-8.65, 4.95, 7.75], [-10.56, 9.77, 8.82], [-10.56, 3.83, 8.94], [-8.64, 7.6, 9.68], [-8.64, 1.31, 9.97], [-10.56, 6.25, 10.72], [-10.57, 10.8, 11.06], [-8.64, 9.02, 11.74], [-10.56, 3.47, 12.74], [-8.64, 5.22, 13.39], [-8.64, 0.68, 13.66], [-10.56, 6.98, 14.51], [-10.56, 1.95, 14.76], [-8.64, 9.27, 15.41], [-8.64, 4.24, 15.66], [-10.56, 10.54, 16.5], [-10.56, 6.0, 16.78], [-8.64, 7.75, 17.43], [-10.56, 2.14, 18.46], [-8.64, 0.39, 19.11], [-8.64, 4.93, 19.38], [-10.56, 9.85, 20.23], [-10.56, 3.66, 20.48], [-8.64, 7.56, 21.13], [-8.64, 1.37, 21.38], [-10.56, 6.29, 22.23], [-10.56, 10.83, 22.5], [-8.64, 9.08, 23.15], [-10.49, 3.37, 23.98], [-8.68, 4.96, 24.65], [-8.77, 0.47, 25.38], [-10.47, 7.17, 25.66], [-10.66, 2.05, 26.04], [-9.14, 10.12, 27.26], [-8.69, 4.24, 27.21], [-10.76, 2.09, 29.33], [-10.48, 5.92, 27.67], [-8.91, 8.51, 30.1], [-2.56, 9.92, 40.67], [-1.75, 8.17, 40.68], [-11.37, 10.17, 41.11], [-1.01, 1.2, 39.64], [-1.0, 9.63, 38.48], [-10.23, 10.7, 38.49], [-3.31, 0.07, 38.45], [-1.01, 1.19, 37.35], [-2.68, 10.12, 36.07], [-1.63, 7.97, 36.07], [-11.37, 10.16, 36.07], [-0.94, 1.22, 34.89], [-0.98, 9.65, 33.62], [-10.04, 10.73, 33.74], [-3.23, 0.07, 33.71], [-0.99, 1.19, 32.41], [-2.52, 10.36, 31.23], [-1.46, 7.99, 31.24], [-11.14, 10.25, 31.3], [-1.19, 0.99, 30.04], [-9.47, 0.94, 40.67], [-8.66, 10.41, 40.68], [-6.77, 1.19, 41.11], [-7.92, 3.44, 39.64], [-7.91, 0.66, 38.48], [-5.62, 1.73, 38.49], [-10.22, 2.31, 38.45], [-7.92, 3.43, 37.35], [-9.59, 1.14, 36.07], [-8.54, 10.21, 36.07], [-6.76, 1.19, 36.07], [-7.9, 3.43, 34.83], [-7.91, 0.68, 33.64], [-5.42, 1.81, 33.82], [-10.18, 2.31, 33.66], [-7.92, 3.47, 32.35], [-9.44, 1.23, 31.19], [-8.2, 10.33, 31.31], [-6.51, 1.41, 31.4], [-8.68, 2.97, 29.73], [-0.26, 5.43, 40.67], [-10.96, 3.68, 40.68], [-9.07, 5.68, 41.11], [-10.22, 7.93, 39.64], [-10.21, 5.15, 38.48], [-7.92, 6.22, 38.49], [-1.01, 6.8, 38.45], [-10.22, 7.92, 37.35], [-0.38, 5.63, 36.07], [-10.84, 3.48, 36.07], [-9.06, 5.68, 36.07], [-10.1, 7.97, 34.81], [-10.18, 5.13, 33.57], [-7.85, 6.3, 33.61], [-0.89, 6.86, 33.7], [-10.05, 7.9, 32.29], [-0.35, 5.68, 31.36], [-10.73, 3.43, 31.26], [-8.99, 5.59, 31.09], [-10.99, 7.47, 29.86], [-7.17, 7.67, 40.67], [-6.36, 5.92, 40.68], [-4.46, 7.92, 41.11], [-5.62, 10.17, 39.64], [-5.6, 7.39, 38.48], [-3.32, 8.46, 38.49], [-7.92, 9.04, 38.45], [-5.61, 10.16, 37.35], [-7.29, 7.87, 36.07], [-6.23, 5.72, 36.07], [-4.46, 7.92, 36.07], [-5.51, 10.21, 34.9], [-5.59, 7.41, 33.57], [-3.15, 8.53, 33.75], [-7.8, 9.1, 33.71], [-5.56, 10.26, 32.37], [-7.08, 7.96, 31.34], [-6.01, 5.88, 31.44], [-4.24, 8.17, 31.24], [-5.45, 10.62, 29.93], [-4.86, 3.19, 40.67], [-4.05, 1.44, 40.68], [-2.16, 3.44, 41.11], [-3.31, 5.68, 39.64], [-3.3, 2.9, 38.48], [-1.01, 3.97, 38.49], [-5.62, 4.56, 38.45], [-3.31, 5.67, 37.35], [-4.99, 3.39, 36.07], [-3.93, 1.24, 36.07], [-2.15, 3.43, 36.07], [-3.2, 5.72, 34.9], [-3.24, 2.9, 33.63], [-0.88, 4.04, 33.71], [-5.62, 4.61, 33.78], [-3.31, 5.75, 32.43], [-4.61, 3.53, 31.64], [-3.73, 1.33, 31.4], [-1.98, 3.48, 31.15], [-3.45, 5.69, 30.2]], "largest_force_eV_per_A": 0.065}, "notes_on_the_results": {"warnings": ["The joined cell has rearranged, moving an atom of S in Sb₂S₃ by 3.1 Å, and another search could end elsewhere.", "The crystals have begun to react or mix, and the values include that. These atoms have lost at least half of their shortest bonds to their own crystal, and are bonded to the other: 4 S of Sb₂S₃ (from Sb to V) and 2 Sb of Sb₂S₃ (from S to V).", "Alone, the slab of V₃Sn has rearranged, moving an atom of V by 1.3 Å. Its bare levels are that slab's, and the work is measured against it."]}, "run_times": ["structure search with the learned potential PET-MAD and D3 (220 atoms): 783 s on 16 vCPUs (AMD EPYC).", "r²SCAN+rVV10 potentials and edges of a bulk crystal in our DFT code (20 atoms): 6 s on 16 vCPUs (AMD EPYC).", "HSE06 band edges of a bulk crystal in our DFT code (20 atoms): 18 s on 16 vCPUs (AMD EPYC).", "r²SCAN+rVV10 relaxation of a slab in our DFT code, 6 runs (100 to 220 atoms): 102 to 1,364 s each on 16 vCPUs (AMD EPYC, Intel Xeon).", "r²SCAN+rVV10 single point of a slab in our DFT code, 2 runs (220 atoms): 372 to 427 s each on 60 vCPUs (Intel Xeon).", "r²SCAN+rVV10 single point of a slab in our DFT code, 3 runs (100 to 120 atoms): 183 to 271 s each on 16 vCPUs (AMD EPYC, Intel Xeon)."]}